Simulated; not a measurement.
{"reaction": "Rh(Me-amd)(CO)2 + HI → RhI(CO)2 + HMe-amd", "what": "Protolysis in the gas: the I of HI takes the place of Me-amd on Rh, and that leaves with its H.", "abbreviations": {"HMe-amd": "N,N'-dimethylacetamidine, C4H10N2", "Me-amd": "N,N'-dimethylacetamidinate, C4H9N2"}, "about": "One reaction of two uncharged molecules in the gas. The first is a precursor for atomic layer or chemical vapour deposition, a fragment of one or the product of its earlier exchanges, and the other a co-reactant, etchant, by-product or radical that it may meet. Such reactions run where doses overlap, and are only analogues of those on a surface. The reaction was listed by rule, so the same pair may react faster in another way, and its molecules may never have been made. Each is taken as a monomer, though some, such as BH3 and many of Al's, dimerise. Formulas show which atoms are joined, and no multiple bonds.", "method": {"program": "PySCF 2.15.1, in Gaussian basis sets with density fitting. Elements beyond Kr have scalar-relativistic core potentials, and lighter ones no relativity.", "search": "The learned potential OrbMol-v2 searched each molecule's shapes, conformers and spins. It sought the path from random guesses with the bonds half made, and by drawing the free molecules together, and followed each saddle down on both sides. Isomers of one complex are taken to interconvert freely.", "structures": "The lowest few forms of each molecule and the lowest path's saddles were relaxed in ωB97X-D3(BJ), in def2-TZVP with def2-SVP on C and H. So were that path's intermediates, and the reactants' complex and the deepest one where the potential binds them by over 34 kJ/mol, in one whole spin. That functional also gave the harmonic vibrations (by finite differences), the dipoles, the Mayer bond orders and the Hirshfeld charges, whose free atoms are spherical, spin-restricted Hartree–Fock ones.", "energies": "Single points on those structures in def2-TZVPD, with no counterpoise correction. ωB97M-V is the main method, and each molecule has the spin that is lowest in it. Open shells are unrestricted, and so is a singlet saddle, pair's complex or molecule with a partly filled d shell, where ωB97X-D3(BJ) finds that lower. Those states were tested for stability only in that functional, from which the others start. The d⁰ molecules of Cr, Ru and Os were tested too, unless a doubt says otherwise, but are taken as open shells only where all four functionals prefer that by 8 kJ/mol or more, since exact exchange favours it. Other singlet molecules are restricted and untested. r²SCAN has no exact exchange, and usually puts barriers too low. Spin–orbit coupling is left out, but for the levels of free O, OH and halogen atoms, which are from separate first-order PBE0 runs in our DFT code.", "thermal_terms": "Ideal gases at 1 bar, of rigid rotors with unscaled harmonic vibrations, each in one conformer. The entropy of modes under about 100 cm⁻¹ is damped by Grimme's formula. All the methods share these terms.", "rates": "Transition-state theory from the free reactants over each saddle, with Eckart's tunnelling. That is in series with their meeting, as hard spheres 5 Å across, and with the products' parting, by detailed balance with such a meeting (or for a single product, with its falling apart at kT/h). They're forward rates, in the limit of high pressure, with any complex in a steady state. An error of 10 kJ/mol changes one eightfold at 300 °C. The shared entropies' error can be tenfold too, and isn't in the spread."}, "known_errors": ["Against measurements on small molecules, ωB97M-V missed three of our five marks. Its reaction enthalpies are off by 7 kJ/mol on average (8%) in 27 cases with no transition metal, which passed, and by 20 (24%) in 14 with one, which missed. Its 16 rates of abstraction are off threefold on average, which passed. Its 12 other rates are off twentyfold, and their changes between like cases by 106%, which missed. The worst are its only two of transition metals: Ti(NMe2)4 with NH3 is ten million times too slow, for no known reason, and Fe(CO)4 with H2, which changes spin, 20,000 times too fast. Its 20 activation energies are off by 7 kJ/mol (42%), which missed. In that order CCSD(T), which lacks that Ti case, is off by 6%, 16%, elevenfold, eightfold and 21%. Four more cases have no calculated rate. Nearly all the rates are of silanes and germanes, and none is of Mo, W, Ru, Rh or Ir, nor of an exchange between centres, a silylation, an addition to an oxo or a transfer of O.", "In 47 random cases with a rate, most of them small, a separate search from other random starts gave one over ten times higher in 1 (2%), by 300,000 times, and over ten times lower in 2.", "DFT refines only the potential's lowest saddle for a stage, unless that fails. "], "molecules": {"Rh(Me-amd)(CO)2": {"spin": "singlet", "reacting_bonds": ["Rh–N 2.07 Å, order 0.47; summed over that group's 2 donor atoms, 0.93"], "charges_e": ["Rh +0.22"], "dipole_D": 3.68, "symmetry_number": 1}, "HI": {"spin": "singlet", "reacting_bonds": ["H–I 1.61 Å, order 0.99"], "dipole_D": 0.51, "symmetry_number": 1}, "RhI(CO)2": {"spin": "singlet", "reacting_bonds": ["Rh–I 2.53 Å, order 0.92"], "charges_e": ["Rh +0.21"], "dipole_D": 3.03, "symmetry_number": 1}, "HMe-amd": {"spin": "singlet", "reacting_bonds": ["H–N 1.00 Å, order 0.97"], "dipole_D": 2.53, "symmetry_number": 1}}, "reaction_enthalpy_at_298_K_kJ_mol": {"ωB97M-V": 15.9, "PW6B95-D3(BJ)": 10.1, "PBE0-D3(BJ)": 11.7, "r²SCAN-D4": 23.8, "range": "13.7 kJ/mol, 89% of their mean size", "signs": "agree"}, "of_which_zero_point_kJ_mol": 13.7, "reaction_entropy_at_298_K_J_mol_K": 47.2, "ωB97M-V_reaction_free_energy_at_1_bar_kJ_mol": {"100 °C": -2.4, "200 °C": -7.9, "300 °C": -13.5, "400 °C": -19.0}, "paths": [{"whole_spin": "singlet", "tries": 64, "path": "The lowest found. A lower one may exist.", "stages": [{"no_barrier": "On the potential the free reactants can fall together into the products' complex with no barrier. ωB97X-D3(BJ) single points at 21 places on that approach, from +3 to -208 kJ/mol over those molecules in their lowest spins, show none over 4 kJ/mol, though one between two of them wouldn't show, and that functional and basis tend to bind more than ωB97M-V does."}], "lowest_complexes_found": [{"what": "the products' complex", "enthalpy_over_the_free_reactants_at_298_K_kJ_mol": {"ωB97M-V": -167.0, "PW6B95-D3(BJ)": -165.1, "PBE0-D3(BJ)": -170.9, "r²SCAN-D4": -160.1, "range": "10.8 kJ/mol, 7% of their mean size", "signs": "agree"}, "entropy_at_298_K_J_mol_K": -132.8, "parting": ["Rh–N 2.09 Å, order 0.37", "H–I 3.17 Å, order 0.00"], "forming": ["Rh–I 2.62 Å, order 0.81", "H–N 1.01 Å, order 0.94"], "charge_on_the_first_reactants_atoms_e": 0.23}, {"what": "the reactants' complex", "enthalpy_over_the_free_reactants_at_298_K_kJ_mol": {"ωB97M-V": -29.4, "PW6B95-D3(BJ)": -35.7, "PBE0-D3(BJ)": -44.9, "r²SCAN-D4": -51.5, "range": "22.1 kJ/mol, 55% of their mean size", "signs": "agree"}, "entropy_at_298_K_J_mol_K": -145.5, "parting": ["Rh–N 2.06 Å, order 0.52; summed over that group's 2 donor atoms, 1.04", "H–I 1.69 Å, order 0.78"], "forming": ["Rh–I 3.59 Å, order 0.17", "H–N 2.83 Å, order 0.00"], "other_bonds_between_the_two": ["Rh–H 1.92 Å, order 0.17"], "charge_on_the_first_reactants_atoms_e": 0.14}]}], "rates": {"no_saddle": "The methods enter only by the reaction's free energy, so their agreement says nothing of the rate's error.", "°C": [100, 200, 300, 400], "log10_rate_constant_cm3_per_molecule_and_s": {"ωB97M-V": [-9.8, -9.6, -9.5, -9.5], "PW6B95-D3(BJ)": [-9.6, -9.6, -9.5, -9.5], "PBE0-D3(BJ)": [-9.7, -9.6, -9.5, -9.5], "r²SCAN-D4": [-10.4, -9.8, -9.6, -9.5], "range": [0.8, 0.2, 0.1, 0.0]}, "ωB97M-V_log10_chance_per_collision": [-0.1, 0.0, 0.0, 0.0], "ωB97M-V_limited_at_300_°C_by": "the reactants' meeting, so this is only a ceiling, and the need to line up can make the real rate far lower"}, "doubts": ["Some of these results are doubtful; see the notes after them."], "notes_on_the_results": {"doubts": ["At 100 °C and 1 bar a complex's free energy in ωB97M-V is 114 kJ/mol under both the free reactants' and the products'. So once collisions have cooled it the pair can be held there, and the products may come far more slowly than this rate, which counts only free reactants."]}, "run_times": ["search over shapes, conformers and spins, with the learned potential OrbMol-v2, 4 runs (2 to 20 atoms): 7 to 113 s each on 4 vCPUs (AMD EPYC, Intel Xeon).", "ωB97X-D3(BJ) relaxations and vibrations, and single points in four functionals, in PySCF, 2 runs (6 to 20 atoms): 1,319 to 2,351 s each on 16 vCPUs (AMD EPYC).", "ωB97X-D3(BJ) relaxations and vibrations, and single points in four functionals, in PySCF (2 atoms): 11 s on 4 vCPUs (AMD EPYC).", "ωB97X-D3(BJ) relaxations and vibrations, and single points in four functionals, in PySCF (16 atoms): 518 s on 8 vCPUs (Intel Xeon).", "search for a reaction's path, with the learned potential OrbMol-v2 (22 atoms): 1,130 s on 16 vCPUs (AMD EPYC).", "ωB97X-D3(BJ) single points along a path, in PySCF (22 atoms): 1,226 s on 16 vCPUs (AMD EPYC).", "ωB97X-D3(BJ) relaxation of a complex, its vibrations, and single points in four functionals, in PySCF, 2 runs (22 atoms): 2,857 to 3,614 s each on 16 vCPUs (AMD EPYC)."]}